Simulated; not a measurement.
{"series": "Local modes of O_i–O_i in α-Al₂O₃, by charge", "what_changes": "the charge", "about": "These values are gathered from the members' own records, and the series may have further members that aren't given here. A pair of members is compared in the methods that have both. The methods disagree on it if two put it in opposite orders, each by more than any stated margin, and it's otherwise too close to tell if one is within that margin. Signs are counted likewise. A percentage is null where the mean size is within the margin. Agreement between methods doesn't show that they're right.", "quantities": [{"quantity": "the harmonic wavenumber of the highest local vibrational mode of the defect's light atoms and their neighbours, in cm⁻¹", "methods_and_checks": ["Plane-wave PAW DFT in VASP, by finite displacements, in cells of 64 to 224 sites. Each method relaxes the defect itself, on one fixed lattice. A mode counts as local only outside the host's phonon bands, so a defect with none may still vibrate faster than one whose mode lies in a gap between them. Another method's value is for the mode that is highest in r²SCAN, though it may not be that method's own highest. It's r²SCAN's value times their ratio, which may be from a smaller cell or fewer k-points. A small v is a vacancy. For modes of heavier atoms, r²SCAN passed a check against 45 measured lines in semiconductors, with none in an oxide. It found no mode for one. Its harmonic values of the rest were 2.0% off on average and 9% at worst, and its changes between defects in one host were 8% off, with the right sign in 269 of the 270 that were over 3%. HSE06 was about 2% off, and PBEsol and RPBE 3 to 4% too low."], "members": [{"member": "0", "note": "In r²SCAN it lies 45% above the host's phonon bands. The light atom with the largest share is O (31%), which is nearest to O at 1.37 Å and Al at 1.75 Å. Its form may be metastable in r²SCAN.", "r²SCAN": 1268.0, "HSE06": 1362.0, "PBEsol": 1223.0}, {"member": "+2", "note": "In r²SCAN it lies 32% above the host's phonon bands. The light atom with the largest share is O (48%), which is nearest to O at 1.34 Å and Al at 1.79 Å.", "r²SCAN": 1153.0, "HSE06": 1311.0, "PBEsol": 1090.0, "RPBE": 1079.0}], "agreement": {"margin": 10.0, "all methods": {"on_each_member's_sign": {"agree": 2, "disagree": 0}, "on_each_pair's_order": {"agree": 1, "disagree": 0}}, "HSE06 against r²SCAN": {"on_each_member's_sign": {"agree": 2, "disagree": 0}, "on_each_pair's_order": {"agree": 1, "disagree": 0}, "mean_difference": 126.0, "mean_absolute_difference_as_percent_of_the_mean_size": 10.4, "mean_absolute_difference_in_changes_between_members_as_percent_of_their_mean_size": 55.7}, "PBEsol against r²SCAN": {"on_each_member's_sign": {"agree": 2, "disagree": 0}, "on_each_pair's_order": {"agree": 1, "disagree": 0}, "mean_difference": -54.0, "mean_absolute_difference_as_percent_of_the_mean_size": 4.5, "mean_absolute_difference_in_changes_between_members_as_percent_of_their_mean_size": 15.7}}}]}